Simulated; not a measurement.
{"material": "R-3m LaCuO₂(01-12) on R-3m SrNiF₆(10-10)", "family": "junctions of semiconductors and insulators", "design": {"substrate": "SrNiF6", "film": "LaCuO2", "fit": 1}, "method": "One abrupt interface between two stoichiometric slabs in vacuum, at 0 K, with the film strained to the substrate. Indices are on the axes of each space group's standard setting. Each crystal was relaxed beforehand in r²SCAN+rVV10 in VASP. The learned potential PET-MAD ranked its faces and endings, and with D3 chose the arrangement, and but for magnetic metals and some other magnets set the film's thinning and inner displacements and each slab's far face, which DFT holds as they are. r²SCAN+rVV10 in our DFT code (PAW, 480 eV, dipole correction) relaxed up to 6 Å on each side of the interface, and the same atoms of each slab alone, for up to three pairs of endings. The values are those of the pair with the highest work of separation less the cost of its two cuts, which is the potential's less what the bare slabs gain in DFT. Band edges are those of the unstrained bulk crystals in HSE06, plus any spin–orbit shift from r²SCAN in VASP, lined up by the atoms' potentials in each slab's middle, and followed to the interface along any field there.", "check_against_measurements": {"summary": "The valence offsets were compared with published measurements on 103 pairs, whatever face was measured, and the conduction offsets on 40, many of them derived from measured gaps. They were 0.91 and 0.93 eV off (root mean square). Half of the valence offsets were within 0.38 eV, but 19 missed by over 1 eV, and the worst by 3.9 eV. Sorted afterwards, those with a face that is said to be made neutral by a partly filled plane, or with a warning of a field, did no better than predicting no change, and those with a gap of over 6 eV were about 1.2 eV off. The work and the dipole are unchecked. About a fifth of the library was added after this comparison: most of its magnets, ordered alloys and semimetals, every crystal of over 24 atoms, and those with Pr, Nd or a noble gas.", "properties": {"valence offset": {"bar": "missed, with a mean error in a change of 0.92 eV, against a bar of 0.35 and 1.76 for predicting no change", "least_change_taken_as_resolved": "0.95 eV"}, "conduction offset": {"bar": "missed, with a mean error in a change of 0.70 eV, against a bar of 0.35 and 1.42 for predicting no change", "least_change_taken_as_resolved": "0.95 eV"}}}, "known_limit": "Our DFT code often warns that a k-mesh, which is shifted off Γ, lacks the crystal's symmetry. For 107 bulk crystals with that warning, the HSE06 gaps were within 0.1 eV of VASP's. Its effect on the slabs is untested.", "warnings": ["Nothing tests how far the two crystals would react in time, or whether this interface could be grown. Other faces, endings or oxygen contents can give very different values."], "caution": "Some of these results are doubtful; see the notes after them.", "substrate": {"formula": "SrNiF6", "space_group": "R-3m", "lattice_lengths_A": [7.042, 7.042, 6.602], "face": "(10-10)", "cells_in_the_ending": 1, "outer_planes_before_relaxing": "F, F₂ at 0.7 Å, SrNi at 1.4 Å, F₃ at 2.1 Å (the cut goes through a plane of F₃, and leaves it partly filled, with F)", "on_the_relaxed_bare_face": "each element's outermost atom lies at a depth of 0.0 Å for F, 1.4 Å for Ni and 1.6 Å for Sr", "hse06_gap_eV": 3.84, "r2scan_rvv10_gap_without_spin_orbit_coupling_eV": 2.03, "spin_orbit_coupling_included": true, "bare_ionisation_energy_eV": 10.9, "bare_electron_affinity_eV": 7.07}, "film": {"formula": "LaCuO2", "space_group": "R-3m", "lattice_lengths_A": [3.832, 3.832, 16.906], "face": "(01-12)", "cells_in_the_ending": 1, "outer_planes_before_relaxing": "O, LaCu at 0.7 Å, O at 1.3 Å", "on_the_relaxed_bare_face": "each element's outermost atom lies at a depth of 0.0 Å for O, 0.5 Å for La and 0.5 Å for Cu", "note": "The lattice lengths are the unstrained crystal's, and the bare levels the strained film's.", "hse06_gap_eV": 3.82, "r2scan_rvv10_gap_without_spin_orbit_coupling_eV": 2.72, "spin_orbit_coupling_included": true, "bare_ionisation_energy_eV": 5.25, "bare_electron_affinity_eV": 1.43}, "fit": "4 cells of LaCuO₂(01-12) on 2 of SrNiF₆(10-10), with [20-2-1] along [1-210], in 93.0 Å² and 240 atoms; the film is strained by +4.5% and −4.1% in the plane and −0.7% along its normal", "values": {"valence_offset_eV": 2.64, "conduction_offset_eV": 2.62, "work_of_separation_J_per_m2": 1.0, "shortest_distance_across_A": 2.22, "interface_dipole_eV": -3.01, "alignment": "staggered (type II), with the lower conduction edge in SrNiF₆ and the higher valence edge in LaCuO₂"}, "standard_errors": {}, "definitions": {"valence_offset_eV": "The film's valence edge less the substrate's.", "conduction_offset_eV": "The film's conduction edge less the substrate's.", "work_of_separation_J_per_m2": "The energy to part the interface into two relaxed slabs, with the film still strained.", "shortest_distance_across_A": "The shortest distance between an atom of the substrate and one of the film.", "interface_dipole_eV": "How far joining raises the film's levels against the substrate's, from where a common vacuum level puts them."}, "search": ["the learned potential PET-MAD, with D3's dispersion, relaxed 32 placings, and has a work of separation of 1.49 J/m² for this one", "SrNiF₆ ends, before relaxing and in one cell of its face, in F, F₂ at 0.7 Å, SrNi at 1.4 Å, F₃ at 2.1 Å (the cut goes through a plane of F₃, and leaves it partly filled, with F)", "LaCuO₂ ends, before relaxing and in one cell of its face, in O, LaCu at 0.7 Å, O at 1.3 Å"], "other_endings": [], "bonding": "shortest distance across 2.22 Å (Cu–F, the film's atom first); contacts within 1.17 times their covalent radii and 0.7 Å of both atoms' shortest: La–F 8.6 per nm² at 2.42–2.92 Å, O–Sr 1.1 per nm² at 2.70 Å", "structure": {"cell_A": [[0.0, 7.042, 0.0], [-13.203, 0.0, 0.0], [0.0, 0.0, 50.4]], "symbols": "F F F Sr Ni F F F F F F Sr Ni F F F F F F Sr Ni F F F F F F Sr Ni F F F F F F Sr Ni F F F F F F Sr Ni F F F F F F Sr Ni F F F F F F Sr Ni F F F F F F Sr Ni F F F F F F Sr Ni F F F F F F Sr Ni F F F F F F Sr Ni F F F F F F Sr Ni F F F F F F Sr Ni F F F F F F Sr Ni F F F F F F Sr Ni F F F F F F Sr Ni F F F F F F Sr Ni F F F O La Cu O O La Cu O O La Cu O O La Cu O O La Cu O O La Cu O O La Cu O O La Cu O O La Cu O O La Cu O O La Cu O O La Cu O O La Cu O O La Cu O O La Cu O O La Cu O O La Cu O O La Cu O O La Cu O O La Cu O O La Cu O O La Cu O O La Cu O O La Cu O", "substrate_atoms": 144, "positions_from_the_learned_potential_A": [[-2.29, 7.03, 6.97], [-0.08, 1.2, 7.61], [-0.07, 5.85, 7.62], [-4.48, 0.0, 8.56], [-1.15, 0.0, 8.32], [-6.67, 3.51, 9.04], [-2.21, 5.77, 9.05], [-2.21, 1.27, 9.04], [-4.48, 4.73, 9.58], [-4.48, 2.31, 9.59], [-0.09, 0.01, 9.77], [-2.17, 3.52, 10.47], [-5.52, 3.52, 10.38], [-4.39, 7.04, 11.1], [-6.53, 2.3, 11.16], [-6.53, 4.75, 11.15], [-2.25, 1.22, 11.77], [-2.24, 5.82, 11.78], [-4.38, 3.53, 11.76], [-6.62, 7.04, 12.48], [-3.3, 7.04, 12.51], [-2.17, 3.52, 13.12], [-4.37, 5.81, 13.21], [-4.37, 1.23, 13.21], [-0.03, 4.75, 13.82], [-0.03, 2.29, 13.82], [-2.23, 7.04, 13.92], [-4.4, 3.52, 14.53], [-1.1, 3.52, 14.53], [-6.57, 7.04, 15.15], [-2.17, 2.29, 15.24], [-2.17, 4.75, 15.24], [-4.43, 1.23, 15.86], [-4.43, 5.81, 15.86], [-0.03, 3.52, 15.95], [-2.2, 7.04, 16.57], [-5.5, 7.04, 16.57], [-4.37, 3.52, 17.18], [-6.57, 5.81, 17.27], [-6.57, 1.23, 17.27], [-2.23, 4.75, 17.89], [-2.23, 2.29, 17.89], [-4.43, 7.04, 17.98], [-6.6, 3.52, 18.6], [-3.3, 3.52, 18.6], [-2.17, 7.04, 19.21], [-4.37, 2.29, 19.31], [-4.37, 4.75, 19.31], [-0.03, 1.23, 19.92], [-0.03, 5.81, 19.92], [-2.23, 3.52, 20.03], [-4.39, 7.04, 20.46], [-1.09, 7.04, 20.64], [-6.57, 3.45, 21.52], [-2.16, 5.82, 21.43], [-2.15, 1.21, 21.44], [-4.45, 4.72, 22.07], [-4.45, 2.21, 22.22], [-13.19, 7.04, 22.05], [-2.26, 3.5, 22.49], [-5.46, 3.51, 22.91], [-4.0, 6.81, 23.8], [-6.52, 2.34, 23.75], [-6.51, 4.74, 23.65], [-2.22, 1.25, 24.91], [-2.04, 5.74, 25.5], [-4.27, 3.6, 24.27], [-6.5, 7.03, 24.33], [-3.45, 0.06, 25.46], [-4.76, 5.97, 26.03], [-4.86, 1.39, 25.7], [-2.98, 0.45, 27.2], [-8.89, 7.03, 6.97], [-6.68, 1.2, 7.61], [-6.67, 5.85, 7.62], [-11.08, 0.0, 8.56], [-7.75, 0.0, 8.32], [-0.06, 3.51, 9.04], [-8.81, 5.77, 9.05], [-8.81, 1.27, 9.04], [-11.08, 4.73, 9.58], [-11.08, 2.31, 9.59], [-6.69, 0.01, 9.77], [-8.77, 3.52, 10.47], [-12.12, 3.52, 10.38], [-10.99, 7.04, 11.1], [-13.13, 2.3, 11.16], [-13.14, 4.75, 11.15], [-8.85, 1.22, 11.77], [-8.84, 5.82, 11.78], [-10.98, 3.53, 11.76], [-0.01, 7.04, 12.48], [-9.91, 7.04, 12.51], [-8.78, 3.52, 13.12], [-10.98, 5.81, 13.21], [-10.98, 1.23, 13.21], [-6.63, 4.75, 13.82], [-6.63, 2.29, 13.82], [-8.83, 7.04, 13.92], [-11.0, 3.52, 14.53], [-7.7, 3.52, 14.53], [-13.18, 7.04, 15.15], [-8.78, 2.29, 15.24], [-8.78, 4.75, 15.24], [-11.03, 1.23, 15.86], [-11.03, 5.81, 15.86], [-6.63, 3.52, 15.95], [-8.8, 7.04, 16.57], [-12.1, 7.04, 16.57], [-10.98, 3.52, 17.18], [-13.18, 5.81, 17.27], [-13.18, 1.23, 17.27], [-8.83, 4.75, 17.89], [-8.83, 2.29, 17.89], [-11.03, 7.04, 17.98], [0.0, 3.52, 18.6], [-9.9, 3.52, 18.6], [-8.78, 7.04, 19.21], [-10.98, 2.29, 19.31], [-10.98, 4.75, 19.31], [-6.63, 1.23, 19.92], [-6.63, 5.81, 19.92], [-8.82, 3.52, 20.03], [-11.0, 0.0, 20.5], [-7.69, 0.0, 20.62], [-0.05, 3.59, 21.43], [-8.76, 5.82, 21.37], [-8.76, 1.22, 21.39], [-11.12, 4.8, 22.08], [-11.14, 2.33, 22.03], [-6.54, 0.0, 22.01], [-8.9, 3.53, 22.5], [-12.15, 3.56, 22.83], [-10.96, 0.05, 23.34], [-0.04, 2.34, 23.6], [-0.02, 4.77, 23.67], [-8.82, 1.39, 24.11], [-8.76, 5.86, 24.01], [-10.99, 3.51, 24.16], [-13.19, 0.07, 24.48], [-9.84, 0.05, 24.72], [-10.85, 5.79, 25.53], [-10.96, 1.15, 25.61], [-8.66, 0.07, 26.18], [-3.92, 1.42, 43.43], [-2.86, 3.42, 42.99], [-2.94, 0.01, 42.94], [-11.83, 0.35, 42.48], [-2.91, 3.49, 40.63], [-1.94, 5.66, 40.05], [-1.93, 2.12, 40.0], [-0.95, 0.72, 39.42], [-1.91, 5.6, 37.62], [-0.94, 0.68, 36.99], [-4.24, 2.44, 36.99], [-13.17, 2.8, 36.36], [-0.92, 0.49, 34.55], [-3.25, 0.85, 33.92], [-13.15, 6.13, 33.92], [-2.28, 2.98, 33.29], [-3.14, 0.77, 31.55], [-2.25, 2.93, 30.75], [-2.15, 6.42, 31.02], [-11.16, 6.69, 30.34], [-1.93, 2.9, 28.39], [-1.4, 5.29, 27.89], [-0.82, 1.59, 27.86], [-0.01, 0.11, 27.26], [-0.62, 3.18, 43.43], [-12.76, 5.18, 42.99], [-12.84, 1.77, 42.94], [-8.53, 2.11, 42.48], [-12.82, 5.26, 40.63], [-11.85, 0.38, 40.05], [-11.84, 3.88, 40.0], [-10.85, 2.49, 39.42], [-11.81, 0.31, 37.62], [-10.84, 2.44, 36.99], [-0.94, 4.2, 36.99], [-9.87, 4.56, 36.36], [-10.82, 2.25, 34.55], [-13.15, 2.61, 33.92], [-9.85, 0.85, 33.92], [-12.18, 4.74, 33.29], [-13.11, 2.46, 31.54], [-12.1, 4.56, 30.78], [-12.14, 1.06, 30.92], [-7.78, 1.49, 30.45], [-12.25, 4.66, 28.38], [-10.99, 6.72, 27.8], [-11.33, 3.12, 28.19], [-10.16, 1.8, 28.34], [-10.52, 4.94, 43.43], [-9.46, 6.95, 42.99], [-9.54, 3.53, 42.94], [-5.23, 3.88, 42.48], [-9.52, 7.02, 40.63], [-8.54, 2.14, 40.05], [-8.54, 5.64, 40.0], [-7.55, 4.25, 39.42], [-8.51, 2.08, 37.62], [-7.54, 4.2, 36.99], [-10.84, 5.96, 36.99], [-6.57, 6.32, 36.36], [-7.52, 4.01, 34.55], [-9.85, 4.38, 33.92], [-6.55, 2.61, 33.92], [-8.88, 6.5, 33.29], [-9.8, 4.24, 31.57], [-8.83, 6.4, 30.88], [-8.78, 2.85, 31.04], [-4.56, 3.08, 30.27], [-8.62, 6.28, 28.63], [-7.91, 1.62, 28.0], [-7.45, 4.98, 28.17], [-6.62, 3.5, 27.62], [-7.22, 6.7, 43.43], [-6.16, 1.66, 42.99], [-6.24, 5.29, 42.94], [-1.93, 5.64, 42.48], [-6.22, 1.73, 40.63], [-5.24, 3.9, 40.05], [-5.24, 0.35, 40.0], [-4.25, 6.01, 39.42], [-5.21, 3.84, 37.62], [-4.24, 5.96, 36.99], [-7.54, 0.67, 36.99], [-3.27, 1.04, 36.36], [-4.22, 5.77, 34.55], [-6.55, 6.14, 33.92], [-3.25, 4.37, 33.92], [-5.58, 1.22, 33.29], [-6.46, 5.9, 31.57], [-5.47, 1.0, 30.81], [-5.51, 4.55, 30.78], [-1.19, 5.06, 30.38], [-5.65, 0.89, 28.47], [-4.39, 2.91, 27.54], [-4.85, 6.3, 28.26], [-3.65, 4.96, 28.32]], "relaxed_positions_A": [[-2.29, 7.03, 6.97], [-0.08, 1.2, 7.61], [-0.07, 5.85, 7.62], [-4.48, 0.0, 8.56], [-1.15, 0.0, 8.32], [-6.67, 3.51, 9.04], [-2.21, 5.77, 9.05], [-2.21, 1.27, 9.04], [-4.48, 4.73, 9.58], [-4.48, 2.31, 9.59], [-0.09, 0.01, 9.77], [-2.17, 3.52, 10.47], [-5.52, 3.52, 10.38], [-4.39, 7.04, 11.1], [-6.53, 2.3, 11.16], [-6.53, 4.75, 11.15], [-2.25, 1.22, 11.77], [-2.24, 5.82, 11.78], [-4.38, 3.53, 11.76], [-6.62, 7.04, 12.48], [-3.3, 7.04, 12.51], [-2.17, 3.52, 13.12], [-4.37, 5.81, 13.21], [-4.37, 1.23, 13.21], [-0.03, 4.75, 13.82], [-0.03, 2.29, 13.82], [-2.23, 7.04, 13.92], [-4.4, 3.52, 14.53], [-1.1, 3.52, 14.53], [-6.57, 7.04, 15.15], [-2.17, 2.29, 15.24], [-2.17, 4.75, 15.24], [-4.43, 1.23, 15.86], [-4.43, 5.81, 15.86], [-0.03, 3.52, 15.95], [-2.2, 7.04, 16.57], [-5.5, 7.04, 16.57], [-4.37, 3.52, 17.18], [-6.57, 5.81, 17.27], [-6.57, 1.23, 17.27], [-2.23, 4.75, 17.89], [-2.23, 2.29, 17.89], [-4.43, 7.04, 17.98], [-6.6, 3.52, 18.6], [-3.3, 3.52, 18.6], [-2.17, 7.04, 19.21], [-4.37, 2.29, 19.31], [-4.37, 4.75, 19.31], [-0.03, 1.23, 19.92], [-0.03, 5.81, 19.92], [-2.23, 3.52, 20.02], [-4.38, 7.03, 20.55], [-1.09, 7.04, 20.64], [-6.58, 3.49, 21.43], [-2.16, 5.82, 21.43], [-2.17, 1.21, 21.42], [-4.43, 4.74, 22.0], [-4.44, 2.23, 22.11], [-13.19, 7.04, 22.05], [-2.24, 3.49, 22.53], [-5.46, 3.52, 22.82], [-4.07, 6.84, 23.77], [-6.54, 2.34, 23.62], [-6.52, 4.75, 23.57], [-2.22, 1.25, 24.84], [-1.99, 5.71, 25.46], [-4.28, 3.6, 24.16], [-6.52, 7.04, 24.36], [-3.48, 0.09, 25.44], [-4.82, 6.03, 26.04], [-4.95, 1.46, 25.71], [-2.96, 0.47, 27.18], [-8.89, 7.03, 6.97], [-6.68, 1.2, 7.61], [-6.67, 5.85, 7.62], [-11.08, 0.0, 8.56], [-7.75, 0.0, 8.32], [-0.06, 3.51, 9.04], [-8.81, 5.77, 9.05], [-8.81, 1.27, 9.04], [-11.08, 4.73, 9.58], [-11.08, 2.31, 9.59], [-6.69, 0.01, 9.77], [-8.77, 3.52, 10.47], [-12.12, 3.52, 10.38], [-10.99, 7.04, 11.1], [-13.13, 2.3, 11.16], [-13.14, 4.75, 11.15], [-8.85, 1.22, 11.77], [-8.84, 5.82, 11.78], [-10.98, 3.53, 11.76], [-0.01, 7.04, 12.48], [-9.91, 7.04, 12.51], [-8.78, 3.52, 13.12], [-10.98, 5.81, 13.21], [-10.98, 1.23, 13.21], [-6.63, 4.75, 13.82], [-6.63, 2.29, 13.82], [-8.83, 7.04, 13.92], [-11.0, 3.52, 14.53], [-7.7, 3.52, 14.53], [-13.18, 7.04, 15.15], [-8.78, 2.29, 15.24], [-8.78, 4.75, 15.24], [-11.03, 1.23, 15.86], [-11.03, 5.81, 15.86], [-6.63, 3.52, 15.95], [-8.8, 7.04, 16.57], [-12.1, 7.04, 16.57], [-10.98, 3.52, 17.18], [-13.18, 5.81, 17.27], [-13.18, 1.23, 17.27], [-8.83, 4.75, 17.89], [-8.83, 2.29, 17.89], [-11.03, 7.04, 17.98], [0.0, 3.52, 18.6], [-9.9, 3.52, 18.6], [-8.78, 7.04, 19.21], [-10.98, 2.29, 19.31], [-10.98, 4.75, 19.31], [-6.63, 1.23, 19.92], [-6.63, 5.81, 19.92], [-8.82, 3.52, 20.02], [-11.0, 0.0, 20.62], [-7.69, 0.0, 20.62], [-0.04, 3.56, 21.38], [-8.76, 5.81, 21.35], [-8.77, 1.22, 21.37], [-11.09, 4.76, 22.03], [-11.11, 2.31, 22.0], [-6.53, 0.01, 22.01], [-8.87, 3.52, 22.56], [-12.14, 3.54, 22.79], [-11.01, 0.01, 23.3], [-0.06, 2.33, 23.56], [-0.03, 4.76, 23.61], [-8.81, 1.36, 24.06], [-8.75, 5.84, 23.98], [-11.01, 3.49, 24.13], [-13.2, 0.06, 24.52], [-9.84, 0.02, 24.7], [-10.84, 5.75, 25.52], [-10.95, 1.12, 25.59], [-8.57, 0.06, 26.16], [-3.91, 1.41, 43.48], [-2.85, 3.42, 43.04], [-2.93, 0.0, 42.99], [-11.81, 0.35, 42.52], [-2.9, 3.49, 40.68], [-1.93, 5.65, 40.1], [-1.92, 2.11, 40.05], [-0.93, 0.72, 39.47], [-1.89, 5.59, 37.67], [-0.92, 0.67, 37.04], [-4.22, 2.43, 37.04], [-13.15, 2.79, 36.41], [-0.9, 0.48, 34.6], [-3.23, 0.85, 33.97], [-13.14, 6.12, 33.97], [-2.26, 2.97, 33.34], [-3.16, 0.8, 31.54], [-2.25, 2.97, 30.83], [-2.18, 6.47, 30.95], [-11.17, 6.75, 30.3], [-1.9, 2.86, 28.43], [-1.36, 5.21, 27.83], [-0.84, 1.52, 27.86], [0.0, 0.07, 27.22], [-0.61, 3.17, 43.48], [-12.75, 5.18, 43.04], [-12.83, 1.76, 42.99], [-8.51, 2.11, 42.52], [-12.8, 5.25, 40.68], [-11.83, 0.37, 40.1], [-11.82, 3.87, 40.05], [-10.83, 2.48, 39.47], [-11.79, 0.31, 37.67], [-10.82, 2.43, 37.04], [-0.92, 4.19, 37.04], [-9.85, 4.55, 36.41], [-10.8, 2.24, 34.6], [-13.14, 2.61, 33.97], [-9.84, 0.84, 33.97], [-12.17, 4.73, 33.34], [-13.12, 2.49, 31.51], [-12.14, 4.65, 30.87], [-12.16, 1.11, 30.86], [-7.81, 1.55, 30.41], [-12.21, 4.62, 28.41], [-10.97, 6.68, 27.78], [-11.3, 3.1, 28.22], [-10.14, 1.78, 28.24], [-10.51, 4.93, 43.48], [-9.45, 6.94, 43.04], [-9.53, 3.52, 42.99], [-5.21, 3.87, 42.52], [-9.5, 7.01, 40.68], [-8.53, 2.13, 40.1], [-8.52, 5.63, 40.05], [-7.53, 4.24, 39.47], [-8.49, 2.07, 37.67], [-7.52, 4.19, 37.04], [-10.83, 5.95, 37.04], [-6.55, 6.31, 36.41], [-7.5, 4.0, 34.6], [-9.84, 4.37, 33.97], [-6.54, 2.6, 33.97], [-8.86, 6.49, 33.34], [-9.81, 4.29, 31.55], [-8.85, 6.46, 30.94], [-8.8, 2.93, 30.99], [-4.56, 3.13, 30.21], [-8.57, 6.27, 28.65], [-7.85, 1.57, 27.98], [-7.4, 4.98, 28.19], [-6.58, 3.5, 27.67], [-7.21, 6.69, 43.48], [-6.15, 1.66, 43.04], [-6.23, 5.29, 42.99], [-1.91, 5.63, 42.52], [-6.2, 1.73, 40.68], [-5.23, 3.89, 40.1], [-5.22, 0.35, 40.05], [-4.23, 6.0, 39.47], [-5.19, 3.83, 37.67], [-4.22, 5.95, 37.04], [-7.52, 0.67, 37.04], [-3.25, 1.03, 36.41], [-4.2, 5.76, 34.6], [-6.53, 6.13, 33.97], [-3.23, 4.36, 33.97], [-5.56, 1.21, 33.34], [-6.46, 5.94, 31.52], [-5.5, 1.08, 30.9], [-5.51, 4.62, 30.69], [-1.22, 5.11, 30.32], [-5.62, 0.81, 28.53], [-4.34, 2.81, 27.63], [-4.84, 6.23, 28.25], [-3.62, 4.93, 28.17]], "largest_force_eV_per_A": 0.035}, "notes_on_the_results": {"warnings": ["SrNiF₆'s bare levels, and so the dipole, are those of its partly filled plane, and may be far from a real surface's. So may the line-up, where the crystals hardly bond.", "The slab of LaCuO₂ carries a field, by which its levels are put 0.17 eV higher at the interface than in its middle. The values are less sure for that.", "The joined cell has next to no gap in r²SCAN, so the offsets depend on how the states there are filled.", "The joined cell has rearranged, moving an atom of F in SrNiF₆ by 1.5 Å, and another search could end elsewhere."]}, "run_times": ["structure search with the learned potential PET-MAD and D3 (240 atoms): 589 s on 16 vCPUs (Intel Xeon).", "r²SCAN+rVV10 potentials and edges of a bulk crystal in our DFT code, 2 runs (4 to 8 atoms): 7 to 9 s each on 16 vCPUs (AMD EPYC, Intel Xeon).", "HSE06 band edges of a bulk crystal in our DFT code, 2 runs (4 to 8 atoms): 7 s each on 16 vCPUs (AMD EPYC).", "r²SCAN+rVV10 relaxation of a slab in our DFT code, 3 runs (96 to 240 atoms): 90 to 1,244 s each on 16 vCPUs (AMD EPYC, Intel Xeon).", "r²SCAN+rVV10 single point of a slab in our DFT code, 3 runs (96 to 240 atoms): 111 to 1,655 s each on 16 vCPUs (Intel Xeon)."]}